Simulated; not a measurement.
{"film": "amorphous In–Al oxide (In:Al = 2:1)", "defect": "an oxygen vacancy", "series": "Oxygen vacancies in amorphous In–Al oxide (In:Al = 2:1), from site to site", "method": "Plane-wave PAW DFT in our DFT code, at the one k-point (¼, ¼, ¼) and at the film's own fixed lattice. r²SCAN found the structures, with the middle of a smooth cutoff at 330 eV in the searches and then at 540 eV. HSE06, DD-PBE0 and HISS are single points at those structures, at 510 eV. DD-PBE0 has 1/ε∞ = 0.284 of exact exchange, by the film's calculated ε∞, and HISS is a double range-separated hybrid. An even number of electrons was relaxed without spin, and then tested for a lower magnetic state in r²SCAN, but in the hybrids only at saddles with a narrow gap. \"HSE06, relaxed\" is no single point, but has each structure converged again in HSE06. At each charge DFT relaxed starting structures about the site, and for a full shell that stayed there a learned potential proposed more. The lowest form at the site was taken, which needn't be the lowest in the cell. Where hops were searched, it then settled, step by step, into any lower minimum that it reaches with its electrons kept, either over less than 0.2 eV or, if that minimum is no hop away, by a way no higher than its lowest hop. Values are for the settled form unless they say otherwise. A vacancy lies at that O site of the perfect film which is left over when all O are matched to those by the least movement, so it can move while trapped electrons stay on some of the same metals. An ionised one often settles at another site, and its main level then includes that move. Annealing, which wasn't done, would let an ionised one find lower sites and the glass close up further about it, and so raise its levels. Where no other start held two electrons, some moved metals or an O by 1 to 3 Å to make room for them, and how fast such a form arises is unknown. A hop moves an O or H by over 1.5 Å to another site, or changes what an H is bonded to. It keeps any trapped electrons at every minimum and saddle on its way, and in r²SCAN has a barrier back of at least 0.15 eV. Its barrier is r²SCAN's highest saddle over the start, with no zero-point energy or correction for images. Where it has several, those within 0.1 eV of that one were tested too, and some lower ones, as where its prefactor is large. Its rate adds the waiting time over any of them that lengthens the wait by a quarter or more in some method. An untested one may still be the slowest. A rate is along that one way, and counts no time in any minimum but the start. A hop's end may fall further. A single hop may be undone, so these aren't the activation energies of diffusion. Climbing-image nudged elastic bands (NEBs) ran towards the likeliest neighbouring minima. A saddle was sought at each hump, and any that converged was relaxed down both sides, until saddles, or NEBs with no hump, joined the two ends, or a few rounds had run. The lowest hops found are given, with each sort of end in turn. Rates are from harmonic transition-state theory with quantum modes and no thermal expansion, times Skodje and Truhlar's tunnelling factor for a parabolic barrier. A prefactor is one saddle's rate divided by exp(−barrier/kT), so it includes the zero-point energy, which the barrier leaves out. Every method's rate has r²SCAN's prefactor, in which any other mode within 15 cm⁻¹ of zero counts as 15. The modes are the whole cell's, at the lower cutoff. Structures and charges are r²SCAN's. A metal counts as bonded to O and to H within 2.65 and 2.45 Å for In and 2.35 and 2.2 Å for Al. A bond to O is broken or made if it passes that by 0.15 Å on both sides. Coordinates are in Å from the O, the vacant site, the H or the middle of two H.", "film's_making": "The film is modelled by 6 cubic and periodic cells of 150 atoms, with no surface and no hydrogen of their own. They're fully oxidised (In at +3, Al at +3), so no cation dopes them, and they have no carriers. A learned potential cooled each from a melt, at 30 K/ps from 1,900 to 700 K, at no pressure. Its cations began mixed at random, and cells so small can't show whether they would separate. r²SCAN relaxed the cells to zero pressure, though a cube keeps a shear stress, mostly of 1 to 2 GPa, and aged them: it put a vacancy (neutral, and +2) or a proton at each O, or a hydride beside each metal atom, relaxed, undid that and relaxed again, and kept forms that were over 0.04 eV lower with no O–O or metal–metal bond. A wider search can still find lower ones. A sputtered or ALD film isn't made so, and its structure may differ.", "known_errors": "A random sample of defects was repeated, across some tens of amorphous oxides of In or Sn with various other cations. At the same structures, 55 r²SCAN barriers differed in VASP by 0.04 eV (root mean square; 5% of their mean). Against the RPA at the same structures, 227 barriers differed by 14% of their mean in r²SCAN, 8% in HSE06, 7% in DD-PBE0 and 18% in HISS (root mean squares). On average r²SCAN's were 7% lower, and HISS's 7% higher. The following tests are of the same methods in amorphous In–Ga–Zn oxides, and not in this film. At 34 sites r²SCAN's search was repeated with twice the effort and another seed. Of their 50 lowest barriers, 37 stayed within 0.05 eV. The rest moved by a median of 24%, and three several-fold, mostly as the defect began in another form. At the full cutoff and with opposite finite differences, 12 hops' r²SCAN prefactors moved by 0.08 of a decade (root mean square; 20%), but the harmonic approximation itself wasn't tested. Converged again in cells eight times as large, in r²SCAN at the lower cutoff, 61 barriers moved by 0.10 eV (root mean square; 12% of their mean), and most where the defect rearranges the film widely. Nine more had saddles whose filled level lay over r²SCAN's conduction edge or within 0.3 eV of it, and at least four of those ionised. Even with their electrons kept at the defect, the nine fell by 25% on average (17% in HSE06 at those structures), and two by over 75%. ", "lab_check": "Nothing that this method gives for defects in this film has been checked against measurements. Against six measured amorphous oxides with Sn or Mg, HSE06's gaps were on average 31% too narrow, and HISS's and DD-PBE0's 12 and 15% off (root mean squares). What follows is of the same method in oxides of In, Ga and Zn alone. We found no measured barrier or rate that is known to be this defect's, so these values are unchecked. Models of films' anneals and transistors' drift that were built on like calculations have missed their tests against measurements.", "cell": {"atoms": "In40 Al20 O90", "side_Å": 12.48, "film's_density_g/cm³": 5.73}, "site": "cell 1, site 133 (In3), an O that was chosen at random, apart from its cell's others", "charges": [{"charge": "+2", "start": {"vacant_O_site_in_the_perfect_film": {"its_metals_(and_how_many_O_each_has)": "In at 2.11 Å (5 O), In at 2.11 Å (5 O), In at 2.22 Å (5 O)", "Bader_charge_e": -1.28, "electron's_potential_energy_over_the_mean_at_O_eV": 0.11}}, "search": "12 relaxations at neighbouring places, 17 NEBs and 21 saddles", "hops": [{"hop": "the vacancy moves", "saddles_on_the_way": 1, "film's_change": {"furthest_move": "O by 2.19 Å", "move_over_0.5_Å": "4 O and 3 In", "bonds_broken": "4 In–O and 2 Al–O", "bonds_made": "6 In–O"}, "saddle": {"its_unstable_mode_moves_most": "O", "moving_O's_metals": "In at 2.08 Å (4 O), In at 2.08 Å (5 O), In at 2.42 Å (5 O)", "atoms_within_3.5_Å_of_the_moving_O_xyz": "O 0.00 0.00 0.00; In 0.14 -1.70 -1.20; In 1.33 0.49 1.53; In -1.05 2.18 -0.19; O 0.45 2.42 1.24; O -1.92 -1.69 -1.06; In -2.56 -0.96 0.84; O -2.71 1.04 -0.75; O 0.01 2.47 -1.97; O 1.89 -2.56 -0.39; O 3.26 0.55 0.70; O 0.34 0.29 3.42; O 2.30 -1.34 2.26; In 1.50 1.40 -2.82", "imaginary_wavenumber_cm⁻¹": 66}, "end": {"metals_about_the_emptied_site": "In3"}, "end_over_the_start_eV": {"r²SCAN": -0.29, "HSE06": -0.17, "DD-PBE0": -0.19, "HISS": -0.23, "HSE06, relaxed": -0.17}, "barrier_eV": {"r²SCAN": 0.3, "HSE06": 0.32, "DD-PBE0": 0.32, "HISS": 0.33, "HSE06, relaxed": 0.32}, "barrier's_range_across_methods": {"eV": 0.03, "percent_of_their_mean": 9}, "zero-point_change_eV": 0.0, "rates": {"100 °C": {"prefactor_THz": 4.6, "log10_of_the_rate_per_second": {"r²SCAN": 8.6, "HSE06": 8.4, "DD-PBE0": 8.4, "HISS": 8.2, "HSE06, relaxed": 8.4}, "range_in_decades": 0.4}, "250 °C": {"prefactor_THz": 5.0, "log10_of_the_rate_per_second": {"r²SCAN": 9.8, "HSE06": 9.6, "DD-PBE0": 9.6, "HISS": 9.5, "HSE06, relaxed": 9.7}, "range_in_decades": 0.3}, "400 °C": {"prefactor_THz": 5.1, "log10_of_the_rate_per_second": {"r²SCAN": 10.4, "HSE06": 10.3, "DD-PBE0": 10.3, "HISS": 10.2, "HSE06, relaxed": 10.3}, "range_in_decades": 0.2}}}, {"hop": "the vacancy moves", "saddles_on_the_way": 2, "film's_change": {"furthest_move": "O by 1.86 Å", "move_over_0.5_Å": "4 O and 1 In", "bonds_broken": "2 In–O and 2 Al–O", "bonds_made": "5 In–O"}, "saddle": {"its_unstable_mode_moves_most": "O", "moving_O's_metals": "In at 1.98 Å (4 O), In at 2.00 Å (5 O)", "atoms_within_3.5_Å_of_the_moving_O_xyz": "O 0.00 0.00 0.00; In 1.38 0.22 -1.40; In -1.44 0.79 1.14; O 0.88 2.25 -1.70; O -2.79 -1.12 0.48; O -1.03 -0.39 2.84; O 1.22 -2.54 1.40; O 3.09 -0.65 -0.41; In -1.23 1.92 -2.43; O -1.58 2.87 -0.64; In 2.70 -1.22 1.80", "imaginary_wavenumber_cm⁻¹": 110}, "end": {"metals_about_the_emptied_site": "In4"}, "end_over_the_start_eV": {"r²SCAN": 0.5, "HSE06": 0.62, "DD-PBE0": 0.64, "HISS": 0.72, "HSE06, relaxed": 0.62}, "barrier_eV": {"r²SCAN": 0.68, "HSE06": 0.73, "DD-PBE0": 0.74, "HISS": 0.78, "HSE06, relaxed": 0.75}, "barrier's_range_across_methods": {"eV": 0.1, "percent_of_their_mean": 14}, "zero-point_change_eV": 0.0, "rates": {"100 °C": {"prefactor_THz": 1.7, "log10_of_the_rate_per_second": {"r²SCAN": 3.0, "HSE06": 2.3, "DD-PBE0": 2.2, "HISS": 1.6, "HSE06, relaxed": 2.1}, "range_in_decades": 1.3}, "250 °C": {"prefactor_THz": 1.8, "log10_of_the_rate_per_second": {"r²SCAN": 5.7, "HSE06": 5.2, "DD-PBE0": 5.1, "HISS": 4.7, "HSE06, relaxed": 5.0}, "range_in_decades": 1.0}, "400 °C": {"prefactor_THz": 1.8, "log10_of_the_rate_per_second": {"r²SCAN": 7.1, "HSE06": 6.8, "DD-PBE0": 6.7, "HISS": 6.4, "HSE06, relaxed": 6.7}, "range_in_decades": 0.7}}}, {"hop": "the vacancy moves", "saddles_on_the_way": 2, "film's_change": {"furthest_move": "O by 2.90 Å", "move_over_0.5_Å": "6 O and 4 In", "bonds_broken": "4 In–O and 3 Al–O", "bonds_made": "10 In–O"}, "saddle": {"its_unstable_mode_moves_most": "O", "moving_O's_metals": "In at 2.06 Å (5 O), In at 2.16 Å (5 O), In at 2.59 Å (6 O)", "atoms_within_3.5_Å_of_the_moving_O_xyz": "O 0.00 0.00 0.00; In -1.56 1.15 -0.72; In -0.54 -1.89 0.89; In 2.32 -1.09 0.34; O 1.02 -2.56 -0.27; O 1.00 -1.32 2.39; In 0.90 0.12 -2.77; O -1.21 0.23 -2.67; O 1.34 2.11 2.04; O -1.83 2.57 0.90; O -2.90 -1.17 -0.97; O 2.68 -0.62 -1.91; In 0.52 0.46 3.32; O 3.35 0.68 0.47", "imaginary_wavenumber_cm⁻¹": 51}, "end": {"metals_about_the_emptied_site": "In2Al"}, "end_over_the_start_eV": {"r²SCAN": -0.56, "HSE06": -0.29, "DD-PBE0": -0.27, "HISS": -0.19, "HSE06, relaxed": -0.26}, "barrier_eV": {"r²SCAN": 0.74, "HSE06": 0.97, "DD-PBE0": 1.0, "HISS": 1.14, "HSE06, relaxed": 0.98}, "barrier's_range_across_methods": {"eV": 0.4, "percent_of_their_mean": 41}, "zero-point_change_eV": -0.03, "rates": {"100 °C": {"prefactor_THz": 6.6, "log10_of_the_rate_per_second": {"r²SCAN": 2.8, "HSE06": -0.3, "DD-PBE0": -0.6, "HISS": -2.6, "HSE06, relaxed": -0.4}, "range_in_decades": 5.3}, "250 °C": {"prefactor_THz": 6.0, "log10_of_the_rate_per_second": {"r²SCAN": 5.6, "HSE06": 3.4, "DD-PBE0": 3.2, "HISS": 1.8, "HSE06, relaxed": 3.4}, "range_in_decades": 3.8}, "400 °C": {"prefactor_THz": 5.7, "log10_of_the_rate_per_second": {"r²SCAN": 7.2, "HSE06": 5.5, "DD-PBE0": 5.3, "HISS": 4.2, "HSE06, relaxed": 5.5}, "range_in_decades": 3.0}}}]}, {"charge": "0", "start": {"vacant_O_site_in_the_perfect_film": {"its_metals_(and_how_many_O_each_has)": "In at 2.11 Å (5 O), In at 2.11 Å (5 O), In at 2.22 Å (5 O)", "Bader_charge_e": -1.28, "electron's_potential_energy_over_the_mean_at_O_eV": 0.11}, "trapped_electrons": {"of_the_highest_filled_level": "In with 4 O has 23% (and gains 0.67 e), In with 4 O has 16% (and gains 0.47 e)", "closest_of_those_metals": "In–In at 2.90 Å, against 3.53 in the perfect film"}}, "search": "13 relaxations at neighbouring places, 12 NEBs and 20 saddles", "ionising": "It can give electrons to the conduction band. In r²SCAN the lowest such way found has its top 0.50 eV over the start. That is only an upper bound, and has no rate, since the band lies well over its true edge at this k-point.", "hops": "None with a converged saddle and its electrons trapped all the way was found within about 3.5 eV, which doesn't show that there is none.", "notes": ["The search went on past any minimum in which its electrons stayed on the same two metals, or in the same lone pair of a Sn, Sb or Ge, and counted that as its own site."]}], "note_on_the_runs": "A run of rough relaxations has up to four, with the time of all and the steps of the longest.", "run_times": ["rough r²SCAN relaxations of a search, in our DFT code, 7 runs (149 atoms): 88 to 1,203 s each on 4 vCPUs (AMD EPYC, Intel Xeon).", "rough r²SCAN bands, with their saddles and descents, in our DFT code, 29 runs (149 atoms): 400 to 3,363 s each on 4 vCPUs (AMD EPYC, Intel Xeon).", "r²SCAN saddle search and single point, in our DFT code, 4 runs (149 atoms): 180 to 479 s each on 8 vCPUs (AMD EPYC, Intel Xeon).", "single points in HSE06, DD-PBE0, HISS, with the search for lower states, in our DFT code, 6 runs (149 atoms): 33 to 44 s each on one H100.", "HSE06 saddle search and single point, in our DFT code, 3 runs (149 atoms): 33 to 51 s each on one H100.", "r²SCAN relaxation and single point, in our DFT code, 3 runs (149 atoms): 353 to 498 s each on 8 vCPUs (Intel Xeon).", "HSE06 relaxation and single point, in our DFT code, 3 runs (149 atoms): 24 to 26 s each on one H100.", "the whole cell's rough r²SCAN force constants, by finite differences, in our DFT code, 4 runs (149 atoms): 129 to 167 s each on one H100."]}